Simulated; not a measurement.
{"material": "Pna2₁ ZnGeN₂(100) on P6₃/mmc BN(0001)", "family": "junctions of semiconductors and insulators", "design": {"substrate": "BN", "film": "ZnGeN2", "fit": 1}, "method": "One abrupt interface between two stoichiometric slabs in vacuum, at 0 K, with the film strained to the substrate. Indices are on the axes of each space group's standard setting. Each crystal was relaxed beforehand in r²SCAN+rVV10 in VASP. The learned potential PET-MAD ranked its faces and endings, and with D3 chose the arrangement, and but for magnetic metals and some other magnets set the film's thinning and inner displacements and each slab's far face, which DFT holds as they are. r²SCAN+rVV10 in our DFT code (PAW, 480 eV, dipole correction) relaxed up to 6 Å on each side of the interface, and the same atoms of each slab alone, for up to three pairs of endings. The values are those of the pair with the highest work of separation less the cost of its two cuts, which is the potential's less what the bare slabs gain in DFT. Band edges are those of the unstrained bulk crystals in HSE06, plus any spin–orbit shift from r²SCAN in VASP, lined up by the atoms' potentials in each slab's middle, and followed to the interface along any field there.", "check_against_measurements": {"summary": "The valence offsets were compared with published measurements on 103 pairs, whatever face was measured, and the conduction offsets on 40, many of them derived from measured gaps. They were 0.91 and 0.93 eV off (root mean square). Half of the valence offsets were within 0.38 eV, but 19 missed by over 1 eV, and the worst by 3.9 eV. Sorted afterwards, those with a face that is said to be made neutral by a partly filled plane, or with a warning of a field, did no better than predicting no change, and those with a gap of over 6 eV were about 1.2 eV off. The work and the dipole are unchecked. About a fifth of the library was added after this comparison: most of its magnets, ordered alloys and semimetals, every crystal of over 24 atoms, and those with Pr, Nd or a noble gas.", "properties": {"valence offset": {"bar": "missed, with a mean error in a change of 0.92 eV, against a bar of 0.35 and 1.76 for predicting no change", "least_change_taken_as_resolved": "0.95 eV"}, "conduction offset": {"bar": "missed, with a mean error in a change of 0.70 eV, against a bar of 0.35 and 1.42 for predicting no change", "least_change_taken_as_resolved": "0.95 eV"}}}, "warnings": ["Nothing tests how far the two crystals would react in time, or whether this interface could be grown. Other faces, endings or oxygen contents can give very different values."], "substrate": {"formula": "BN", "space_group": "P6_3/mmc", "lattice_lengths_A": [2.502, 2.502, 6.471], "face": "(0001)", "cells_in_the_ending": 1, "outer_planes_before_relaxing": "BN, BN at 3.2 Å", "on_the_relaxed_bare_face": "each element's outermost atom lies at a depth of 0.0 Å for B and 0.0 Å for N", "hse06_gap_eV": 5.52, "r2scan_rvv10_gap_without_spin_orbit_coupling_eV": 4.72, "spin_orbit_coupling_included": false, "bare_ionisation_energy_eV": 6.58, "bare_electron_affinity_eV": 1.07}, "film": {"formula": "ZnGeN2", "space_group": "Pna2_1", "lattice_lengths_A": [5.439, 6.42, 5.182], "face": "(100)", "cells_in_the_ending": 1, "outer_planes_before_relaxing": "ZnGeN₂, ZnGeN₂ at 1.0 Å, ZnGeN₂ at 2.8 Å", "on_the_relaxed_bare_face": "each element's outermost atom lies at a depth of 0.0 Å for N, 0.3 Å for Zn and 0.5 Å for Ge", "note": "The lattice lengths are the unstrained crystal's, and the bare levels the strained film's.", "hse06_gap_eV": 3.26, "r2scan_rvv10_gap_without_spin_orbit_coupling_eV": 2.27, "spin_orbit_coupling_included": true, "bare_ionisation_energy_eV": 6.71, "bare_electron_affinity_eV": 3.44}, "fit": "2 cells of ZnGeN₂(100) on 12 of BN(0001), with [001] along [11-20], in 65.1 Å² and 256 atoms; the film is strained by +1.3% and −3.4% in the plane and +0.5% along its normal", "values": {"valence_offset_eV": 0.12, "conduction_offset_eV": -2.13, "work_of_separation_J_per_m2": 0.45, "shortest_distance_across_A": 1.68, "interface_dipole_eV": 0.25, "alignment": "between types I and II, as the two valence edges are nearly level"}, "standard_errors": {}, "definitions": {"valence_offset_eV": "The film's valence edge less the substrate's.", "conduction_offset_eV": "The film's conduction edge less the substrate's.", "work_of_separation_J_per_m2": "The energy to part the interface into two relaxed slabs, with the film still strained.", "shortest_distance_across_A": "The shortest distance between an atom of the substrate and one of the film.", "interface_dipole_eV": "How far joining raises the film's levels against the substrate's, from where a common vacuum level puts them."}, "search": ["the learned potential PET-MAD, with D3's dispersion, relaxed 32 placings, and has a work of separation of 0.42 J/m² for this one", "BN ends, before relaxing and in one cell of its face, in BN, BN at 3.2 Å", "ZnGeN₂ ends, before relaxing and in one cell of its face, in ZnGeN₂, ZnGeN₂ at 1.0 Å, ZnGeN₂ at 2.8 Å"], "other_endings": [], "bonding": "shortest distance across 1.68 Å (N–B, the film's atom first); contacts within 1.17 times their covalent radii and 0.7 Å of both atoms' shortest: N–B 1.5 per nm² at 1.68 Å", "structure": {"cell_A": [[-5.005, 0.0, 0.0], [0.0, -13.002, 0.0], [0.0, 0.0, 50.4]], "symbols": "B N B N B N B N B N B N B N B N B N B N B N B N B N B N B N B N B N B N B N B N B N B N B N B N B N B N B N B N B N B N B N B N B N B N B N B N B N B N B N B N B N B N B N B N B N B N B N B N B N B N B N B N B N B N B N B N B N B N B N B N B N B N B N B N B N B N B N B N B N B N B N B N N Zn Ge N N Ge Zn N N Zn Ge N N Ge Zn N N Zn Ge N N Ge Zn N N Zn Ge N N Ge Zn N N Zn Ge N N Ge Zn N N Zn Ge N N Ge Zn N N Zn Ge N N Ge Zn N N Zn Ge N N Ge Zn N N Zn Ge N N Ge Zn N N Zn Ge N N Ge Zn N N Zn Ge N N Ge Zn N N Zn Ge N N Ge Zn N N Zn Ge N N Ge Zn N N Zn Ge N N Ge Zn N", "substrate_atoms": 144, "positions_from_the_learned_potential_A": [[-3.74, -9.39, 6.88], [-2.49, -10.11, 6.88], [-2.51, -10.12, 10.2], [-3.76, -9.4, 10.2], [-3.75, -9.39, 13.57], [-2.5, -10.11, 13.57], [-2.5, -10.11, 16.81], [-3.75, -9.39, 16.81], [-3.76, -9.4, 20.22], [-2.51, -10.12, 20.22], [-2.53, -10.16, 24.25], [-3.78, -9.39, 23.79], [-1.23, -9.39, 6.88], [-4.99, -10.11, 6.88], [-0.01, -10.12, 10.2], [-1.26, -9.4, 10.2], [-1.25, -9.39, 13.57], [-0.0, -10.11, 13.57], [-0.0, -10.11, 16.81], [-1.25, -9.39, 16.81], [-1.26, -9.4, 20.22], [-0.01, -10.12, 20.22], [-0.02, -10.11, 23.75], [-1.26, -9.39, 23.89], [-2.49, -7.22, 6.88], [-1.23, -7.95, 6.88], [-1.26, -7.96, 10.2], [-2.51, -7.23, 10.2], [-2.5, -7.22, 13.57], [-1.25, -7.95, 13.57], [-1.25, -7.95, 16.81], [-2.5, -7.22, 16.81], [-2.51, -7.23, 20.18], [-1.26, -7.95, 20.2], [-1.28, -7.98, 23.73], [-2.51, -7.25, 23.5], [-3.74, -5.06, 6.88], [-2.49, -5.78, 6.88], [-2.51, -5.79, 10.2], [-3.76, -5.07, 10.2], [-3.75, -5.06, 13.57], [-2.5, -5.78, 13.57], [-2.5, -5.78, 16.81], [-3.75, -5.06, 16.81], [-3.76, -5.06, 20.12], [-2.51, -5.78, 20.14], [-2.51, -5.81, 23.42], [-3.77, -5.08, 23.34], [-4.99, -7.22, 6.88], [-3.74, -7.95, 6.88], [-3.76, -7.96, 10.2], [-0.01, -7.23, 10.2], [-0.0, -7.22, 13.57], [-3.75, -7.95, 13.57], [-3.75, -7.95, 16.81], [-0.0, -7.22, 16.81], [-0.01, -7.23, 20.18], [-3.76, -7.95, 20.2], [-3.75, -7.98, 23.68], [-0.01, -7.21, 23.83], [-1.23, -5.06, 6.88], [-4.99, -5.78, 6.88], [-0.01, -5.79, 10.2], [-1.26, -5.07, 10.2], [-1.25, -5.06, 13.57], [-0.0, -5.78, 13.57], [-0.0, -5.78, 16.81], [-1.25, -5.06, 16.81], [-1.26, -5.06, 20.12], [-0.0, -5.78, 20.14], [-0.01, -5.78, 23.48], [-1.27, -5.08, 23.37], [-2.49, -2.89, 6.88], [-1.23, -3.61, 6.88], [-1.26, -3.62, 10.2], [-2.51, -2.9, 10.2], [-2.5, -2.89, 13.57], [-1.25, -3.61, 13.57], [-1.25, -3.61, 16.81], [-2.5, -2.89, 16.81], [-2.51, -2.89, 20.1], [-1.26, -3.62, 20.09], [-1.28, -3.63, 23.3], [-2.51, -2.9, 23.2], [-3.74, -0.72, 6.88], [-2.49, -1.44, 6.88], [-2.51, -1.45, 10.2], [-3.76, -0.73, 10.2], [-3.75, -0.72, 13.57], [-2.5, -1.44, 13.57], [-2.5, -1.44, 16.81], [-3.75, -0.72, 16.81], [-3.76, -0.73, 20.13], [-2.51, -1.45, 20.11], [-2.52, -1.46, 23.31], [-3.77, -0.73, 23.34], [-4.99, -2.89, 6.88], [-3.74, -3.61, 6.88], [-3.76, -3.62, 10.2], [-0.01, -2.9, 10.2], [-5.0, -2.89, 13.57], [-3.75, -3.61, 13.57], [-3.75, -3.61, 16.81], [-5.0, -2.89, 16.81], [-0.01, -2.89, 20.1], [-3.76, -3.62, 20.09], [-3.75, -3.63, 23.3], [-0.01, -2.91, 23.34], [-1.23, -0.72, 6.88], [-4.99, -1.44, 6.88], [-0.01, -1.45, 10.2], [-1.26, -0.73, 10.2], [-1.25, -0.72, 13.57], [-0.0, -1.44, 13.57], [-0.0, -1.44, 16.81], [-1.25, -0.72, 16.81], [-1.26, -0.73, 20.13], [-0.0, -1.45, 20.11], [-0.01, -1.45, 23.33], [-1.26, -0.74, 23.4], [-2.49, -11.56, 6.88], [-1.23, -12.28, 6.88], [-1.26, -12.29, 10.2], [-2.51, -11.57, 10.2], [-2.5, -11.56, 13.57], [-1.25, -12.28, 13.57], [-1.25, -12.28, 16.81], [-2.5, -11.56, 16.81], [-2.51, -11.56, 20.2], [-1.25, -12.29, 20.17], [-1.28, -12.28, 23.56], [-2.51, -11.59, 23.69], [-4.99, -11.56, 6.88], [-3.74, -12.28, 6.88], [-3.76, -12.29, 10.2], [-0.01, -11.57, 10.2], [-5.0, -11.56, 13.57], [-3.75, -12.28, 13.57], [-3.75, -12.28, 16.81], [-5.0, -11.56, 16.81], [-0.0, -11.56, 20.2], [-3.76, -12.29, 20.17], [-3.75, -12.28, 23.53], [-0.01, -11.57, 23.64], [-0.24, -8.42, 43.52], [-2.1, -8.51, 43.24], [-2.12, -5.27, 43.02], [-0.4, -5.33, 43.27], [-2.94, -6.81, 42.63], [-4.79, -6.95, 42.62], [-4.76, -3.55, 42.61], [-2.78, -3.71, 42.4], [-0.25, -6.94, 40.76], [-2.25, -6.86, 40.61], [-2.23, -3.59, 40.58], [-0.4, -3.51, 40.57], [-2.92, -8.57, 39.85], [-4.77, -8.46, 39.81], [-4.77, -5.24, 39.78], [-2.77, -5.12, 39.69], [-0.26, -8.37, 38.01], [-2.26, -8.49, 37.93], [-2.25, -5.22, 37.9], [-0.41, -5.32, 37.84], [-2.91, -6.75, 37.12], [-4.75, -6.86, 37.06], [-4.77, -3.59, 37.03], [-2.76, -3.7, 36.95], [-0.26, -6.96, 35.28], [-2.26, -6.84, 35.2], [-2.25, -3.61, 35.17], [-0.41, -3.5, 35.11], [-2.91, -8.57, 34.39], [-4.75, -8.47, 34.33], [-4.77, -5.24, 34.3], [-2.76, -5.12, 34.21], [-0.26, -8.37, 32.54], [-2.26, -8.49, 32.46], [-2.25, -5.22, 32.43], [-0.41, -5.32, 32.37], [-2.91, -6.75, 31.65], [-4.75, -6.86, 31.59], [-4.77, -3.59, 31.56], [-2.76, -3.7, 31.48], [-0.27, -6.96, 29.8], [-2.27, -6.84, 29.72], [-2.26, -3.62, 29.7], [-0.42, -3.52, 29.64], [-2.91, -8.58, 28.9], [-4.74, -8.47, 28.88], [-4.75, -5.24, 28.85], [-2.76, -5.14, 28.77], [-0.28, -8.39, 27.07], [-2.27, -8.53, 26.92], [-2.29, -5.16, 26.93], [-0.44, -5.31, 26.86], [-2.92, -6.77, 26.31], [-4.68, -6.84, 26.29], [-4.63, -3.61, 26.28], [-2.76, -3.69, 26.04], [-0.24, -1.92, 43.52], [-2.1, -2.01, 43.24], [-2.12, -11.77, 43.02], [-0.4, -11.83, 43.27], [-2.94, -0.31, 42.63], [-4.79, -0.45, 42.62], [-4.76, -10.05, 42.61], [-2.78, -10.21, 42.4], [-0.25, -0.44, 40.76], [-2.25, -0.35, 40.61], [-2.23, -10.09, 40.58], [-0.4, -10.01, 40.57], [-2.92, -2.06, 39.85], [-4.77, -1.96, 39.81], [-4.77, -11.75, 39.78], [-2.77, -11.62, 39.69], [-0.26, -1.87, 38.01], [-2.26, -1.99, 37.93], [-2.25, -11.72, 37.9], [-0.41, -11.82, 37.84], [-2.91, -0.25, 37.12], [-4.75, -0.36, 37.06], [-4.77, -10.09, 37.03], [-2.76, -10.21, 36.95], [-0.26, -0.45, 35.28], [-2.26, -0.34, 35.2], [-2.25, -10.11, 35.17], [-0.41, -10.0, 35.11], [-2.91, -2.07, 34.39], [-4.75, -1.97, 34.33], [-4.77, -11.74, 34.3], [-2.76, -11.62, 34.21], [-0.26, -1.87, 32.54], [-2.26, -1.99, 32.46], [-2.25, -11.72, 32.43], [-0.41, -11.82, 32.37], [-2.91, -0.25, 31.65], [-4.75, -0.36, 31.59], [-4.77, -10.09, 31.56], [-2.76, -10.21, 31.48], [-0.26, -0.45, 29.81], [-2.27, -0.33, 29.72], [-2.25, -10.11, 29.7], [-0.41, -10.0, 29.63], [-2.9, -2.07, 28.95], [-4.73, -1.99, 28.92], [-4.75, -11.72, 28.9], [-2.75, -11.6, 28.71], [-0.28, -1.88, 27.11], [-2.26, -2.07, 26.94], [-2.25, -11.68, 26.9], [-0.4, -11.78, 26.89], [-2.88, -0.29, 26.3], [-4.62, -0.33, 26.46], [-4.64, -10.07, 26.25], [-2.72, -10.21, 25.91]], "relaxed_positions_A": [[-3.74, -9.39, 6.88], [-2.49, -10.11, 6.88], [-2.51, -10.12, 10.2], [-3.76, -9.4, 10.2], [-3.75, -9.39, 13.57], [-2.5, -10.11, 13.57], [-2.5, -10.11, 16.81], [-3.75, -9.39, 16.81], [-3.75, -9.39, 20.2], [-2.5, -10.11, 20.19], [-2.55, -10.19, 24.19], [-3.79, -9.42, 23.73], [-1.23, -9.39, 6.88], [-4.99, -10.11, 6.88], [-0.01, -10.12, 10.2], [-1.26, -9.4, 10.2], [-1.25, -9.39, 13.57], [0.0, -10.11, 13.57], [0.0, -10.11, 16.81], [-1.25, -9.39, 16.81], [-1.25, -9.39, 20.2], [-0.0, -10.12, 20.2], [-0.03, -10.14, 23.68], [-1.27, -9.42, 23.83], [-2.49, -7.22, 6.88], [-1.23, -7.95, 6.88], [-1.26, -7.96, 10.2], [-2.51, -7.23, 10.2], [-2.5, -7.22, 13.57], [-1.25, -7.95, 13.57], [-1.25, -7.95, 16.81], [-2.5, -7.22, 16.81], [-2.51, -7.23, 20.15], [-1.25, -7.95, 20.18], [-1.29, -8.01, 23.65], [-2.52, -7.28, 23.45], [-3.74, -5.06, 6.88], [-2.49, -5.78, 6.88], [-2.51, -5.79, 10.2], [-3.76, -5.07, 10.2], [-3.75, -5.06, 13.57], [-2.5, -5.78, 13.57], [-2.5, -5.78, 16.81], [-3.75, -5.06, 16.81], [-3.76, -5.06, 20.08], [-2.51, -5.78, 20.1], [-2.53, -5.84, 23.36], [-3.78, -5.11, 23.3], [-4.99, -7.22, 6.88], [-3.74, -7.95, 6.88], [-3.76, -7.96, 10.2], [-0.01, -7.23, 10.2], [0.0, -7.22, 13.57], [-3.75, -7.95, 13.57], [-3.75, -7.95, 16.81], [0.0, -7.22, 16.81], [-0.0, -7.23, 20.15], [-3.76, -7.95, 20.18], [-3.76, -8.0, 23.6], [-0.02, -7.24, 23.69], [-1.23, -5.06, 6.88], [-4.99, -5.78, 6.88], [-0.01, -5.79, 10.2], [-1.26, -5.07, 10.2], [-1.25, -5.06, 13.57], [0.0, -5.78, 13.57], [0.0, -5.78, 16.81], [-1.25, -5.06, 16.81], [-1.26, -5.06, 20.08], [-0.01, -5.78, 20.1], [-0.03, -5.8, 23.4], [-1.28, -5.1, 23.32], [-2.49, -2.89, 6.88], [-1.23, -3.61, 6.88], [-1.26, -3.62, 10.2], [-2.51, -2.9, 10.2], [-2.5, -2.89, 13.57], [-1.25, -3.61, 13.57], [-1.25, -3.61, 16.81], [-2.5, -2.89, 16.81], [-2.5, -2.89, 20.06], [-1.25, -3.62, 20.06], [-1.29, -3.65, 23.27], [-2.53, -2.93, 23.15], [-3.74, -0.72, 6.88], [-2.49, -1.44, 6.88], [-2.51, -1.45, 10.2], [-3.76, -0.73, 10.2], [-3.75, -0.72, 13.57], [-2.5, -1.44, 13.57], [-2.5, -1.44, 16.81], [-3.75, -0.72, 16.81], [-3.76, -0.72, 20.1], [-2.51, -1.45, 20.07], [-2.53, -1.48, 23.27], [-3.78, -0.76, 23.3], [-4.99, -2.89, 6.88], [-3.74, -3.61, 6.88], [-3.76, -3.62, 10.2], [-0.01, -2.9, 10.2], [-5.0, -2.89, 13.57], [-3.75, -3.61, 13.57], [-3.75, -3.61, 16.81], [-5.0, -2.89, 16.81], [-0.0, -2.89, 20.06], [-3.76, -3.61, 20.06], [-3.77, -3.66, 23.26], [-0.02, -2.94, 23.33], [-1.23, -0.72, 6.88], [-4.99, -1.44, 6.88], [-0.01, -1.45, 10.2], [-1.26, -0.73, 10.2], [-1.25, -0.72, 13.57], [0.0, -1.44, 13.57], [0.0, -1.44, 16.81], [-1.25, -0.72, 16.81], [-1.26, -0.72, 20.1], [-0.01, -1.45, 20.08], [-0.02, -1.48, 23.29], [-1.27, -0.76, 23.34], [-2.49, -11.56, 6.88], [-1.23, -12.28, 6.88], [-1.26, -12.29, 10.2], [-2.51, -11.57, 10.2], [-2.5, -11.56, 13.57], [-1.25, -12.28, 13.57], [-1.25, -12.28, 16.81], [-2.5, -11.56, 16.81], [-2.51, -11.56, 20.17], [-1.26, -12.28, 20.15], [-1.29, -12.31, 23.51], [-2.52, -11.61, 23.65], [-4.99, -11.56, 6.88], [-3.74, -12.28, 6.88], [-3.76, -12.29, 10.2], [-0.01, -11.57, 10.2], [-5.0, -11.56, 13.57], [-3.75, -12.28, 13.57], [-3.75, -12.28, 16.81], [-5.0, -11.56, 16.81], [-0.0, -11.56, 20.17], [-3.76, -12.28, 20.15], [-3.76, -12.31, 23.49], [-0.02, -11.6, 23.61], [-0.22, -8.4, 43.48], [-2.08, -8.49, 43.2], [-2.1, -5.25, 42.98], [-0.38, -5.31, 43.23], [-2.92, -6.79, 42.59], [-4.77, -6.94, 42.58], [-4.74, -3.53, 42.56], [-2.76, -3.69, 42.36], [-0.23, -6.92, 40.72], [-2.23, -6.84, 40.57], [-2.21, -3.57, 40.54], [-0.38, -3.49, 40.53], [-2.9, -8.55, 39.81], [-4.75, -8.44, 39.77], [-4.75, -5.23, 39.74], [-2.75, -5.11, 39.64], [-0.24, -8.35, 37.97], [-2.24, -8.47, 37.89], [-2.23, -5.2, 37.86], [-0.39, -5.3, 37.8], [-2.89, -6.74, 37.08], [-4.73, -6.84, 37.02], [-4.75, -3.57, 36.99], [-2.74, -3.69, 36.91], [-0.24, -6.94, 35.24], [-2.24, -6.82, 35.15], [-2.23, -3.59, 35.13], [-0.39, -3.49, 35.06], [-2.89, -8.56, 34.35], [-4.73, -8.45, 34.28], [-4.75, -5.22, 34.26], [-2.74, -5.1, 34.17], [-0.24, -8.35, 32.5], [-2.24, -8.47, 32.42], [-2.23, -5.2, 32.39], [-0.39, -5.3, 32.33], [-2.89, -6.74, 31.61], [-4.73, -6.84, 31.55], [-4.75, -3.57, 31.52], [-2.74, -3.69, 31.44], [-0.24, -6.94, 29.76], [-2.25, -6.82, 29.67], [-2.24, -3.6, 29.65], [-0.4, -3.5, 29.6], [-2.89, -8.56, 28.86], [-4.72, -8.45, 28.83], [-4.74, -5.22, 28.8], [-2.74, -5.12, 28.73], [-0.27, -8.37, 27.03], [-2.26, -8.52, 26.85], [-2.28, -5.14, 26.87], [-0.43, -5.28, 26.82], [-2.91, -6.76, 26.27], [-4.67, -6.82, 26.27], [-4.64, -3.57, 26.16], [-2.75, -3.66, 25.99], [-0.22, -1.9, 43.48], [-2.08, -1.99, 43.2], [-2.1, -11.76, 42.98], [-0.38, -11.81, 43.23], [-2.92, -0.29, 42.59], [-4.77, -0.44, 42.58], [-4.74, -10.03, 42.56], [-2.76, -10.19, 42.36], [-0.23, -0.42, 40.72], [-2.23, -0.34, 40.57], [-2.21, -10.07, 40.54], [-0.38, -9.99, 40.53], [-2.9, -2.05, 39.81], [-4.75, -1.94, 39.77], [-4.75, -11.73, 39.74], [-2.75, -11.61, 39.64], [-0.24, -1.85, 37.97], [-2.24, -1.97, 37.89], [-2.23, -11.7, 37.86], [-0.39, -11.81, 37.8], [-2.89, -0.23, 37.08], [-4.73, -0.34, 37.02], [-4.75, -10.07, 36.99], [-2.74, -10.19, 36.91], [-0.24, -0.44, 35.24], [-2.24, -0.32, 35.15], [-2.23, -10.09, 35.13], [-0.39, -9.99, 35.06], [-2.89, -2.05, 34.35], [-4.73, -1.95, 34.28], [-4.75, -11.72, 34.26], [-2.74, -11.6, 34.17], [-0.24, -1.85, 32.5], [-2.24, -1.97, 32.42], [-2.23, -11.7, 32.39], [-0.39, -11.81, 32.33], [-2.89, -0.23, 31.61], [-4.73, -0.34, 31.55], [-4.75, -10.07, 31.52], [-2.74, -10.19, 31.44], [-0.25, -0.43, 29.77], [-2.25, -0.31, 29.67], [-2.24, -10.09, 29.65], [-0.39, -9.98, 29.6], [-2.89, -2.05, 28.91], [-4.72, -1.97, 28.87], [-4.73, -11.7, 28.85], [-2.73, -11.58, 28.68], [-0.27, -1.86, 27.06], [-2.25, -2.05, 26.89], [-2.24, -11.66, 26.86], [-0.39, -11.76, 26.87], [-2.88, -0.27, 26.3], [-4.62, -0.3, 26.41], [-4.64, -10.04, 26.17], [-2.71, -10.2, 25.86]], "largest_force_eV_per_A": 0.057}, "run_times": ["structure search with the learned potential PET-MAD and D3 (256 atoms): 778 s on 16 vCPUs (Intel Xeon).", "r²SCAN+rVV10 potentials and edges of a bulk crystal in our DFT code, 2 runs (4 to 16 atoms): 3 to 10 s each on 16 vCPUs (AMD EPYC).", "HSE06 band edges of a bulk crystal in our DFT code, 2 runs (4 to 16 atoms): 4 to 16 s each on 16 vCPUs (AMD EPYC).", "r²SCAN+rVV10 relaxation of a slab in our DFT code, 3 runs (112 to 256 atoms): 53 to 1,075 s each on 16 vCPUs (AMD EPYC, Intel Xeon).", "r²SCAN+rVV10 single point of a slab in our DFT code, 3 runs (112 to 256 atoms): 41 to 227 s each on 16 vCPUs (AMD EPYC, Intel Xeon)."]}